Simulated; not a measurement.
{"property": "segregation of a dopant, solute or vacancy to a planar fault", "host": "RuAl", "host_structure": "B2", "fault": "top of the slip by [0 0 1] on (1 1 0)", "guest": "Pd on a site of Al", "series": ["Guests on sites of Al at the top of the slip by [0 0 1] on (1 1 0) in B2 RuAl"], "definition": "A segregation energy is that of the cell with the guest at a site, less that with it at the reference, 9.5 Å from the fault's middle. A negative one means that the fault binds the guest. The crystal has slipped by 0.50 of the vector, where its energy is highest, so a negative one lowers the barrier to slip.", "method": "r²SCAN, with plane waves and PAW, in a fixed periodic cell of 120 sites, in which the faults lie 21 Å apart and the guest 8.4 Å from its images. The learned potential PET-MAD, which knows no charge, relaxed 15 starts, with the guest or its neighbours pushed off each site. r²SCAN relaxed every atom, from each ideal site, keeping each start's symmetry, with each atomic plane's centre held sideways. The plane waves faded out smoothly about a cutoff of 450 eV, with Gaussian smearing of 0.2 eV, and energies are taken to zero width. It was relaxed on 3×3×1 k-points, and its energy is on 9×8×3. The DFT code's search for lower electronic states ran on each final structure, on the coarser mesh, and included magnetic ones. PBEsol and RPBE repeated the main sites as single points on r²SCAN's structures, at 360 and 360 eV. The structures were scaled by 0.998 for PBEsol and 1.013 for RPBE, which brings the pure host to that functional's own volume. There is no spin–orbit coupling, and no vibration or temperature. Neighbours are listed out to 3.15 Å, or to 1.22 times the nearest one's distance if that is more.", "known_errors": "These segregation energies haven't been checked against measurements. Wider or longer cells, or denser k-meshes, moved the energies of ten substitutional solutes in nonmagnetic elemental metals by 0.005 eV (5%) on average, and at most by 0.02. Larger cells weren't tried in compounds. A search with three times the starts and no symmetry changed one of 13 cases drawn at random, none of them an interstitial, by over 0.01 eV. That was Ni in TiN, by 0.06, which can leave its site in several directions. A metal's expansion is an estimate, corrected by the finer mesh's stress and a guessed stiffness, and can differ by 0.05 Å from its relaxed structure's.", "doubts": ["Some of these results are doubtful; see the notes after them."], "segregation_energy_on_the_site_nearest_the_fault's_middle_eV": {"r2SCAN": 0.729, "PBEsol": 0.599, "RPBE": 0.521}, "agreement": "The methods agree on the sign. They span 0.208, or 34% of their mean size.", "lowest_site_near_the_fault": {"height_ang": -3.13, "segregation_energy_eV": {"r2SCAN": -0.083, "PBEsol": -0.167, "RPBE": -0.164}}, "sites": [{"height_ang": -1.22, "segregation_energy_eV": {"r2SCAN": 0.729, "PBEsol": 0.599, "RPBE": 0.521}, "r2SCAN": {"without_the_guest": {"neighbours_ang": "1 Ru at 2.441, 2 Ru at 2.470, 4 Ru at 2.602, 2 Al at 2.848, 2 Al at 2.983", "bader_charge_e": 1.98, "moment_muB": -0.01}, "neighbours_ang": "1 Ru at 2.483, 1 Ru at 2.603, 1 Ru at 2.608, 4 Ru at 2.678, 1 Al at 2.960, 3 Al at 2.979", "move_off_the_site_ang": 0.21, "bader_charge_e": -0.32, "moment_muB": 0.05, "segregation_on_the_coarser_mesh_eV": 0.719}}, {"height_ang": -3.13, "segregation_energy_eV": {"r2SCAN": -0.083, "PBEsol": -0.167, "RPBE": -0.164}, "r2SCAN": {"without_the_guest": {"neighbours_ang": "4 Ru at 2.584, 2 Ru at 2.595, 2 Ru at 2.675, 2 Al at 2.848, 2 Al at 2.983, 2 Al at 3.021", "bader_charge_e": 2.11, "moment_muB": -0.0}, "neighbours_ang": "4 Ru at 2.610, 2 Ru at 2.650, 2 Ru at 2.691, 2 Al at 2.753, 1 Al at 2.983, 1 Al at 2.998, 2 Al at 3.095", "move_off_the_site_ang": 0.08, "bader_charge_e": -0.4, "moment_muB": 0.0, "segregation_on_the_coarser_mesh_eV": -0.117}}, {"height_ang": -5.3, "segregation_energy_eV": {"r2SCAN": 0.013}, "r2SCAN": {"without_the_guest": {"neighbours_ang": "4 Ru at 2.580, 4 Ru at 2.584, 2 Al at 2.957, 2 Al at 2.983, 2 Al at 3.021", "bader_charge_e": 2.12, "moment_muB": 0.0}, "neighbours_ang": "4 Ru at 2.599, 2 Ru at 2.604, 2 Ru at 2.619, 2 Al at 2.946, 1 Al at 2.974, 1 Al at 2.983, 2 Al at 3.032", "move_off_the_site_ang": 0.02, "bader_charge_e": -0.31, "moment_muB": -0.0, "segregation_on_the_coarser_mesh_eV": -0.019}}, {"height_ang": -7.37, "segregation_energy_eV": {"r2SCAN": -0.057}, "r2SCAN": {"without_the_guest": {"neighbours_ang": "6 Ru at 2.585, 2 Ru at 2.592, 2 Al at 2.957, 2 Al at 2.983, 2 Al at 3.002", "bader_charge_e": 2.11, "moment_muB": 0.0}, "neighbours_ang": "4 Ru at 2.604, 2 Ru at 2.610, 2 Ru at 2.616, 2 Al at 2.960, 2 Al at 2.978, 2 Al at 2.999", "move_off_the_site_ang": 0.0, "bader_charge_e": -0.32, "moment_muB": 0.0, "segregation_on_the_coarser_mesh_eV": -0.095}}, {"height_ang": -9.51, "role": "the reference", "stands_at_eV": 0.0, "r2SCAN": {"without_the_guest": {"neighbours_ang": "8 Ru at 2.582, 2 Al at 2.969, 2 Al at 2.983, 2 Al at 3.002", "bader_charge_e": 2.12, "moment_muB": -0.0}, "neighbours_ang": "6 Ru at 2.605, 2 Ru at 2.611, 2 Al at 2.965, 2 Al at 2.977, 2 Al at 3.001", "move_off_the_site_ang": 0.0, "bader_charge_e": -0.31, "moment_muB": 0.0}}], "clean_fault_r2SCAN": {"energy_mJ_per_m2": 1130, "expansion_along_the_normal_ang": 0.31, "volume_for_each_site_ang3": 13.47}, "perfect_crystal_r2SCAN": {"space_group": "Pm-3m (221)", "unstrained_cell_to_which_the_indices_refer": {"a_ang": 2.983, "b_ang": 2.983, "c_ang": 2.983, "alpha": 90.0, "beta": 90.0, "gamma": 90.0}, "bulk_modulus_at_fixed_shape_and_sites_GPa": 220}, "structures_r2SCAN": {"about": "The atoms are those nearest the guest, in Å from it, with z along the fault's normal.", "cell_ang": [[0.0, 8.438, 0.0], [-8.95, 0.0, 0.0], [-1.492, 0.0, 21.407]], "at_a_height_of_-1.22_ang": ["Pd 0.000 0.000 0.000", "Ru 0.013 0.000 2.483", "Ru 1.458 0.000 -2.156", "Ru -1.450 0.000 -2.167", "Ru -1.571 2.166 0.060", "Ru -1.571 -2.166 0.060", "Ru 1.583 2.161 0.060", "Ru 1.583 -2.161 0.060", "Al -2.953 0.000 -0.214", "Al 2.970 0.000 -0.213", "Al 0.008 2.124 -2.091", "Al 0.008 -2.124 -2.091", "Al -1.489 2.108 2.520", "Al -1.489 -2.108 2.520", "Al 1.503 2.114 2.521", "Al 1.503 -2.114 2.521", "Ru -2.976 0.000 2.220", "Ru 2.985 0.000 2.221", "Al 0.007 4.219 -0.200", "Al -2.983 2.105 -2.156", "Al -2.983 -2.105 -2.156", "Al 2.997 2.105 -2.154", "Al 2.997 -2.105 -2.154", "Al 0.009 0.000 -4.304", "Al -1.525 0.000 4.498", "Al 1.541 0.000 4.504"], "at_the_reference": ["Pd 0.000 0.000 0.000", "Ru 1.507 2.123 0.019", "Ru 1.507 -2.123 0.019", "Ru -1.509 2.123 0.021", "Ru -1.509 -2.123 0.021", "Ru 1.511 0.000 2.122", "Ru -1.516 0.000 2.120", "Ru -1.507 0.000 -2.131", "Ru 1.508 0.000 -2.134", "Al -0.001 2.111 -2.082", "Al -0.001 -2.111 -2.082", "Al 2.975 0.000 -0.006", "Al -2.979 0.000 -0.008", "Al -0.001 2.107 2.136", "Al -0.001 -2.107 2.136", "Al -0.002 0.000 4.212", "Al 2.988 2.113 -2.091", "Al 2.988 -2.113 -2.091", "Al -2.990 2.111 -2.091", "Al -2.990 -2.111 -2.091", "Al -0.002 4.219 -0.008", "Al -0.002 0.000 -4.240", "Al 2.988 2.112 2.142", "Al 2.988 -2.112 2.142", "Al -2.992 2.114 2.142", "Al -2.992 -2.114 2.142"]}, "notes_on_the_results": {"doubts": ["The two farthest sites differ by 0.057 eV, or 8% of the largest energy near the fault, so the reference is that uncertain.", "r²SCAN gave the host's atoms moments of up to 0.39 μB, though it isn't a magnet, and magnetised the fault even without a guest. It tends to overstate metals' magnetism.", "This is the straight path's top. Without a guest, a path that relaxes sideways is 9% lower in r²SCAN."]}, "run_times": ["r²SCAN relaxation of the perfect crystal, in the DFT code (2 atoms): 15 s on 8 vCPUs (AMD EPYC).", "r²SCAN single points of the perfect crystal, in the DFT code (20 atoms): 61 s on 8 vCPUs (AMD EPYC).", "r²SCAN relaxations and single points along a slip, in the DFT code (20 atoms): 681 s on 16 vCPUs (AMD EPYC).", "a search of a guest's sites and forms on the learned potential PET-MAD (120 atoms): 33 s on 16 vCPUs (Intel Xeon).", "r²SCAN runs of the wide cell without a guest, in the DFT code, 2 runs (120 atoms): 221 to 501 s each on 16 vCPUs (Intel Xeon, Intel Xeon 6975P-C).", "r²SCAN relaxation and single point of a guest at one site, in the DFT code, 5 runs (120 atoms): 2,037 to 5,036 s each on 32 vCPUs (AMD EPYC, AMD EPYC 9755, Intel Xeon).", "PBEsol search for the perfect crystal's volume, in the DFT code (2 atoms): 6 s on 8 vCPUs (AMD EPYC).", "PBEsol single points on r²SCAN's structures, in the DFT code, 3 runs (120 atoms): 27 to 28 s each on one H100.", "RPBE search for the perfect crystal's volume, in the DFT code (2 atoms): 9 s on 8 vCPUs (AMD EPYC).", "RPBE single points on r²SCAN's structures, in the DFT code, 3 runs (120 atoms): 30 to 31 s each on one H100."]}